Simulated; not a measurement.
{"reaction": "SiH2Cl2 + GeH3 → SiH2Cl + GeH3Cl", "what": "Abstraction in the gas: GeH3 takes Cl from Si.", "about": "One reaction of two uncharged molecules in the gas. The first is a precursor for atomic layer or chemical vapour deposition, a fragment of one or the product of its earlier exchanges, and the other a co-reactant, etchant, by-product or radical that it may meet. Such reactions run where doses overlap, and are only analogues of those on a surface. The reaction was listed by rule, so the same pair may react faster in another way, and its molecules may never have been made. Each is taken as a monomer, though some, such as BH3 and many of Al's, dimerise. Formulas show which atoms are joined, and no multiple bonds.", "method": {"program": "PySCF 2.15.1, in Gaussian basis sets with density fitting. Elements beyond Kr have scalar-relativistic core potentials, and lighter ones no relativity.", "search": "The learned potential OrbMol-v2 searched each molecule's shapes, conformers and spins. It sought the path from random guesses with the bonds half made, and by drawing the free molecules together, and followed each saddle down on both sides. Isomers of one complex are taken to interconvert freely.", "structures": "The lowest few forms of each molecule and the lowest path's saddles were relaxed in ωB97X-D3(BJ), in def2-TZVP with def2-SVP on C and H. So were that path's intermediates, and the reactants' complex and the deepest one where the potential binds them by over 34 kJ/mol, in one whole spin. That functional also gave the harmonic vibrations (by finite differences), the dipoles, the Mayer bond orders and the Hirshfeld charges, whose free atoms are spherical, spin-restricted Hartree–Fock ones.", "energies": "Single points on those structures in def2-TZVPD, with no counterpoise correction. ωB97M-V is the main method, and each molecule has the spin that is lowest in it. Open shells are unrestricted, and so is a singlet saddle, pair's complex or molecule with a partly filled d shell, where ωB97X-D3(BJ) finds that lower. Those states were tested for stability only in that functional, from which the others start. The d⁰ molecules of Cr, Ru and Os were tested too, unless a doubt says otherwise, but are taken as open shells only where all four functionals prefer that by 8 kJ/mol or more, since exact exchange favours it. Other singlet molecules are restricted and untested. r²SCAN has no exact exchange, and usually puts barriers too low. Spin–orbit coupling is left out, but for the levels of free O, OH and halogen atoms, which are from separate first-order PBE0 runs in our DFT code.", "CCSD(T)": "On restricted Hartree–Fock orbitals with a frozen core, in def2-TZVPP, plus MP2's change on going to def2-QZVPP. It isn't extrapolated to a complete basis. Transition metals' outer s and p shells, and the d shells of Ga to Br and In to I, are correlated in these valence bases with no counterpoise correction, which overbinds their saddles and complexes (by up to 26 kJ/mol, or 39%, in a few tests in MP2).", "thermal_terms": "Ideal gases at 1 bar, of rigid rotors with unscaled harmonic vibrations, each in one conformer. The entropy of modes under about 100 cm⁻¹ is damped by Grimme's formula. All the methods share these terms.", "rates": "Transition-state theory from the free reactants over each saddle, with Eckart's tunnelling. That is in series with their meeting, as hard spheres 5 Å across, and with the products' parting, by detailed balance with such a meeting (or for a single product, with its falling apart at kT/h). They're forward rates, in the limit of high pressure, with any complex in a steady state. An error of 10 kJ/mol changes one eightfold at 300 °C. The shared entropies' error can be tenfold too, and isn't in the spread."}, "known_errors": ["Against measurements on small molecules, ωB97M-V missed three of our five marks. Its reaction enthalpies are off by 7 kJ/mol on average (8%) in 27 cases with no transition metal, which passed, and by 20 (24%) in 14 with one, which missed. Its 16 rates of abstraction are off threefold on average, which passed. Its 12 other rates are off twentyfold, and their changes between like cases by 106%, which missed. The worst are its only two of transition metals: Ti(NMe2)4 with NH3 is ten million times too slow, for no known reason, and Fe(CO)4 with H2, which changes spin, 20,000 times too fast. Its 20 activation energies are off by 7 kJ/mol (42%), which missed. In that order CCSD(T), which lacks that Ti case, is off by 6%, 16%, elevenfold, eightfold and 21%. Four more cases have no calculated rate. Nearly all the rates are of silanes and germanes, and none is of Mo, W, Ru, Rh or Ir, nor of an exchange between centres, a silylation, an addition to an oxo or a transfer of O.", "In 47 random cases with a rate, most of them small, a separate search from other random starts gave one over ten times higher in 1 (2%), by 300,000 times, and over ten times lower in 2.", "DFT refines only the potential's lowest saddle for a stage, unless that fails. "], "molecules": {"SiH2Cl2": {"spin": "singlet", "reacting_bonds": ["Si–Cl 2.04 Å, order 1.18"], "charges_e": ["Si +0.35"], "dipole_D": 1.23, "symmetry_number": 2}, "GeH3": {"spin": "doublet", "dipole_D": 0.02, "symmetry_number": 3}, "SiH2Cl": {"spin": "doublet", "dipole_D": 1.19, "symmetry_number": 1}, "GeH3Cl": {"spin": "singlet", "reacting_bonds": ["Ge–Cl 2.15 Å, order 1.01"], "charges_e": ["Ge +0.33"], "dipole_D": 2.04, "symmetry_number": 3}}, "reaction_enthalpy_at_298_K_kJ_mol": {"ωB97M-V": 60.5, "PW6B95-D3(BJ)": 50.0, "PBE0-D3(BJ)": 48.1, "r²SCAN-D4": 49.9, "CCSD(T)": 54.1, "range": "12.4 kJ/mol, 24% of their mean size", "signs": "agree"}, "of_which_zero_point_kJ_mol": 1.3, "reaction_entropy_at_298_K_J_mol_K": 9.5, "ωB97M-V_reaction_free_energy_at_1_bar_kJ_mol": {"100 °C": 56.9, "200 °C": 56.0, "300 °C": 55.1, "400 °C": 54.1}, "paths": [{"whole_spin": "doublet", "tries": 216, "path": "The lowest found. A lower one may exist.", "stages": [{"saddle_between": "the reactants' complex and the products' complex, by descents in DFT", "imaginary_mode_cm-1": "119i", "enthalpy_over_the_free_reactants_at_298_K_kJ_mol": {"ωB97M-V": 98.0, "PW6B95-D3(BJ)": 77.1, "PBE0-D3(BJ)": 73.2, "r²SCAN-D4": 76.5, "CCSD(T)": 100.4, "range": "27.2 kJ/mol, 32% of their mean size", "signs": "agree"}, "of_which_zero_point_kJ_mol": 5.9, "entropy_at_298_K_J_mol_K": -146.2, "parting": ["Si–Cl 2.51 Å, order 0.48"], "forming": ["Ge–Cl 2.44 Å, order 0.54"], "other_bonds_between_the_two": ["Si–Ge 2.59 Å, order 0.54"], "charge_on_the_first_reactants_atoms_e": -0.14, "spin_on_them": 0.7, "structure_Å": "Cl 0.00 0.00 0.00; Si -0.52 0.28 2.44; H 0.08 -1.04 2.69; H -1.95 0.30 2.10; Cl -0.37 1.29 4.25; Ge 0.98 1.94 1.12; H 2.10 1.66 2.13; H 0.02 3.07 1.53; H 1.61 2.30 -0.23"}]}], "rates": {"°C": [100, 200, 300, 400], "log10_rate_constant_cm3_per_molecule_and_s": {"ωB97M-V": [-27.8, -24.7, -22.7, -21.3], "PW6B95-D3(BJ)": [-24.9, -22.4, -20.8, -19.6], "PBE0-D3(BJ)": [-24.3, -22.0, -20.4, -19.3], "r²SCAN-D4": [-24.8, -22.4, -20.8, -19.6], "CCSD(T)": [-28.1, -25.0, -22.9, -21.4], "range": [3.8, 3.0, 2.5, 2.1]}, "ωB97M-V_log10_chance_per_collision": [-18.3, -15.3, -13.3, -11.9], "ωB97M-V_limited_at_300_°C_by": "a saddle", "ωB97M-V_tunnelling_factor_at_the_highest_saddle": [1.0, 1.0, 1.0, 1.0]}, "run_times": ["search over shapes, conformers and spins, with the learned potential OrbMol-v2, 4 runs (4 to 5 atoms): 11 to 13 s each on 4 vCPUs (AMD EPYC, Intel Xeon).", "ωB97X-D3(BJ) relaxations and vibrations, and single points in four functionals, in PySCF, 4 runs (4 to 5 atoms): 32 to 82 s each on 4 vCPUs (AMD EPYC).", "search for a reaction's path, with the learned potential OrbMol-v2, 2 runs (9 atoms): 141 to 302 s each on 16 vCPUs (AMD EPYC).", "ωB97X-D3(BJ) saddle search and vibrations, and single points in four functionals, in PySCF (9 atoms): 1,593 s on 8 vCPUs (Intel Xeon).", "CCSD(T) in a triple-zeta basis, and MP2 in that and a quadruple-zeta one, in PySCF (9 atoms): 3,281 s on 16 vCPUs (AMD EPYC).", "CCSD(T) in a triple-zeta basis, and MP2 in that and a quadruple-zeta one, in PySCF, 4 runs (4 to 5 atoms): 41 to 65 s each on 4 vCPUs (AMD EPYC)."]}